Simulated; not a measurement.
{"formula": "Ca2Sc2Si2O", "space_group": "I4/mmm", "property": "orbital make-up of the electronic states", "method": {"name": "r²SCAN, with Löwdin's projections of the states", "program": "our DFT code", "known_error": "In our tests on 61 crystals, our DFT code and VASP agreed within 0.05 eV on a centre and 1 point on a share nine times in ten, but another choice of orbitals often changes a share by 10 to 60% of itself, and typically moves a centre by 0.1 eV, or by 0.3 for an early metal's d and 0.7 for a metal's p."}, "notes": ["Our DFT code projects the states on free atoms' orbitals, made orthogonal by Löwdin's method, and our own script averages over energy, so counts and shares are approximate.", "A shell's centre is the mean energy of the middle 80% of its filled states, over all its element's atoms, and its marks are the means around their 10% and 90% points. Its count includes its share of the bonds, so a formally empty shell has one too.", "What a shell has below the lowest energy that is counted, as in the 2s bands of N, O and F, is left out, so its count can be short.", "Energies are from the Fermi level, and states are counted down to −12 eV. A shell may have gaps between its marks, so its centre is a mean and needn't be a level. Weight in a distant band can pull a mark far out, and the centre too.", "Densities of states are of both spins, and are converged to about 5%, except beside narrow peaks and in dips. Those at the Fermi level are averaged over about 0.1 eV, so beside a steep edge they take in its tail.", "The rest of the states lies in shells that aren't named, such as most elements' outer s, or in no orbital, as between the atoms. Most metals' empty p shells aren't projected on, so their neighbours' counts and shares take in part of that weight.", "The empty d shell of Ca is projected on for the shares, and not for the counts.", "The d shells of Ca and Sc are wide enough to take in part of the neighbours' states, so their weight in the filled states and at the Fermi level can be too high."], "caution": "The crystal's structure or ground state is in some doubt; see the notes after the results.", "structure": {"cell": {"a": 4.308, "c": 15.423}, "sites": [["Ca", "4e", 0, 0, 0.1716], ["Sc", "4c", 0, 0.5, 0], ["Si", "4e", 0, 0, 0.3762], ["O", "2a", 0, 0, 0]], "relaxed_in": "r²SCAN", "starting_structure": "a guess, made by putting other elements into a known structure and scaling its cell"}, "values": {"filled_shells": {"Sc 3d": {"electrons_per_atom": 1.7, "centre_eV": -3.05, "lower_mark_eV": -6.9, "upper_mark_eV": -1.0}, "Si 3p": {"electrons_per_atom": 3.9, "centre_eV": -1.87, "lower_mark_eV": -3.1, "upper_mark_eV": -0.8}, "O 2p": {"electrons_per_atom": 5.0, "centre_eV": -6.1, "lower_mark_eV": -7.0, "upper_mark_eV": -5.4}}, "states_at_the_fermi_level_per_eV_per_atom": 0.094, "mean_states_per_eV_per_atom_in_ranges_from_the_fermi_level": {"−1.5 to 0 eV": 0.37, "−0.3 to 0 eV": 0.055, "0 to 0.3 eV": 0.15, "0 to 1.5 eV": 0.61}, "shares_at_the_fermi_level_percent": {"Si 3p": 45, "Sc 3d": 38, "Ca 3d": 7, "O 2p": 3, "the rest": 7}, "states_at_the_fermi_level_per_eV_per_atom_of_its_element": {"Ca 3d": 0.023, "Sc 3d": 0.12, "Si 3p": 0.15, "O 2p": 0.018}}, "ground_state": {"method": "r²SCAN", "program": "our DFT code", "energy_above_hull_meV_per_atom": 0, "magnetic_order": "none"}, "notes_on_the_results": {"notes": ["Within 1.5 eV of the Fermi level the density of states, per eV and atom and averaged over about 0.1 eV, is highest (1.06) at +1.05 eV. Within 1.5 eV of the Fermi level it is lowest (0.050) at −0.15 eV.", "The remaining notes are on the crystal's structure and ground state.", "The ground state's bands, in r²SCAN, touch or overlap only slightly, and that functional can close a real gap."]}, "run_times": {"this_property": ["Our DFT code, r²SCAN single point with density of states, 2 runs (7 atoms, 9×9×9 k-mesh, 16×16×16 k-mesh for the density of states): 16 s each on 16 vCPUs (AMD EPYC).", "Of these, the runs added for the analysis of the shells (methods run: r²SCAN) used 4.3 vCPU-minutes.", "Of these, the runs added for the analysis of the Fermi level (methods run: r²SCAN) used 4.3 vCPU-minutes.", "A calculation may also rest on runs that weren't added for it."]}}